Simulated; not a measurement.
{"material": "Pnma BaBr₂(100) on P4₂/mnm SnO₂(100)", "family": "junctions of semiconductors and insulators", "design": {"substrate": "SnO2", "film": "BaBr2", "fit": 1}, "method": "One abrupt interface between two stoichiometric slabs in vacuum, at 0 K, with the film strained to the substrate. Indices are on the axes of each space group's standard setting. Each crystal was relaxed beforehand in r²SCAN+rVV10 in VASP. The learned potential PET-MAD ranked its faces and endings, and with D3 chose the arrangement, and but for magnetic metals and some other magnets set the film's thinning and inner displacements and each slab's far face, which DFT holds as they are. r²SCAN+rVV10 in our DFT code (PAW, 480 eV, dipole correction) relaxed up to 6 Å on each side of the interface, and the same atoms of each slab alone, for up to three pairs of endings. The values are those of the pair with the highest work of separation less the cost of its two cuts, which is the potential's less what the bare slabs gain in DFT. Band edges are those of the unstrained bulk crystals in HSE06, plus any spin–orbit shift from r²SCAN in VASP, lined up by the atoms' potentials in each slab's middle, and followed to the interface along any field there.", "check_against_measurements": {"summary": "The valence offsets were compared with published measurements on 103 pairs, whatever face was measured, and the conduction offsets on 40, many of them derived from measured gaps. They were 0.91 and 0.93 eV off (root mean square). Half of the valence offsets were within 0.38 eV, but 19 missed by over 1 eV, and the worst by 3.9 eV. Sorted afterwards, those with a face that is said to be made neutral by a partly filled plane, or with a warning of a field, did no better than predicting no change, and those with a gap of over 6 eV were about 1.2 eV off. The work and the dipole are unchecked. About a fifth of the library was added after this comparison: most of its magnets, ordered alloys and semimetals, every crystal of over 24 atoms, and those with Pr, Nd or a noble gas.", "properties": {"valence offset": {"bar": "missed, with a mean error in a change of 0.92 eV, against a bar of 0.35 and 1.76 for predicting no change", "least_change_taken_as_resolved": "0.95 eV"}, "conduction offset": {"bar": "missed, with a mean error in a change of 0.70 eV, against a bar of 0.35 and 1.42 for predicting no change", "least_change_taken_as_resolved": "0.95 eV"}}}, "warnings": ["Nothing tests how far the two crystals would react in time, or whether this interface could be grown. Other faces, endings or oxygen contents can give very different values."], "substrate": {"formula": "SnO2", "space_group": "P4_2/mnm", "lattice_lengths_A": [4.752, 4.752, 3.205], "face": "(100)", "cells_in_the_ending": 1, "outer_planes_before_relaxing": "O, Sn at 0.9 Å, O at 1.8 Å, O at 2.4 Å", "on_the_relaxed_bare_face": "each element's outermost atom lies at a depth of 0.0 Å for O and 1.0 Å for Sn", "hse06_gap_eV": 2.85, "r2scan_rvv10_gap_without_spin_orbit_coupling_eV": 1.75, "spin_orbit_coupling_included": true, "bare_ionisation_energy_eV": 9.29, "bare_electron_affinity_eV": 6.43}, "film": {"formula": "BaBr2", "space_group": "Pnma", "lattice_lengths_A": [8.241, 4.939, 9.924], "face": "(100)", "cells_in_the_ending": 1, "outer_planes_before_relaxing": "Br, Br at 1.0 Å, Ba₂ at 1.8 Å, Br at 2.7 Å", "on_the_relaxed_bare_face": "each element's outermost atom lies at a depth of 0.0 Å for Br and 1.4 Å for Ba", "note": "The lattice lengths are the unstrained crystal's, and the bare levels the strained film's.", "hse06_gap_eV": 5.19, "r2scan_rvv10_gap_without_spin_orbit_coupling_eV": 4.68, "spin_orbit_coupling_included": true, "bare_ionisation_energy_eV": 7.76, "bare_electron_affinity_eV": 2.57}, "fit": "1 cell of BaBr₂(100) on 3 of SnO₂(100), with [010] along [010], in 45.7 Å² and 102 atoms; the film is strained by −3.1% and −3.8% in the plane and +3.7% along its normal", "values": {"valence_offset_eV": 1.48, "conduction_offset_eV": 3.82, "work_of_separation_J_per_m2": 0.77, "shortest_distance_across_A": 2.68, "interface_dipole_eV": -0.05, "alignment": "staggered (type II), with the lower conduction edge in SnO₂ and the higher valence edge in BaBr₂"}, "standard_errors": {}, "definitions": {"valence_offset_eV": "The film's valence edge less the substrate's.", "conduction_offset_eV": "The film's conduction edge less the substrate's.", "work_of_separation_J_per_m2": "The energy to part the interface into two relaxed slabs, with the film still strained.", "shortest_distance_across_A": "The shortest distance between an atom of the substrate and one of the film.", "interface_dipole_eV": "How far joining raises the film's levels against the substrate's, from where a common vacuum level puts them."}, "search": ["the learned potential PET-MAD, with D3's dispersion, relaxed 32 placings of 2 pairs of endings, and has a work of separation of 0.74 J/m² for this one", "SnO₂ ends, before relaxing and in one cell of its face, in O, Sn at 0.9 Å, O at 1.8 Å, O at 2.4 Å", "BaBr₂ ends, before relaxing and in one cell of its face, in Br, Br at 1.0 Å, Ba₂ at 1.8 Å, Br at 2.7 Å"], "other_endings": ["in the same DFT with BaBr₂ ending in Br, Br at 1.4 Å, Ba₂ at 2.3 Å, which ranks 0.13 J/m² behind: valence offset +1.99 eV, conduction offset +4.33 eV, dipole +1.13 eV and work of separation 0.71 J/m², with a bare ionisation energy of 8.43 eV for BaBr₂ and Ba–O nearest across (its joined cell's furthest atom, of Ba, moved 3.40 Å; less sure, for a rearranged joined cell)"], "bonding": "shortest distance across 2.68 Å (Br–Sn, the film's atom first); contacts within 1.17 times their covalent radii and 0.7 Å of both atoms' shortest: Br–Sn 4.4 per nm² at 2.68–2.78 Å, Ba–O 6.6 per nm² at 2.68–2.95 Å", "structure": {"cell_A": [[0.0, 4.752, 0.0], [-9.614, 0.0, 0.0], [0.0, 0.0, 53.76]], "symbols": "O Sn O O Sn O O Sn O O Sn O O Sn O O Sn O O Sn O O Sn O O Sn O O Sn O O Sn O O Sn O O Sn O O Sn O O Sn O O Sn O O Sn O O Sn O O Sn O O Sn O O Sn O O Sn O O Sn O O Sn O Br Br Ba Ba Br Br Br Br Ba Ba Br Br Br Br Ba Ba Br Br Br Br Ba Ba Br Br Br Br Ba Ba Br Br", "substrate_atoms": 72, "positions_from_the_learned_potential_A": [[-6.41, 1.73, 6.91], [-4.81, 2.32, 7.94], [-6.41, 3.43, 8.8], [-4.81, 0.97, 9.46], [-6.41, 0.01, 10.34], [-4.81, 3.82, 11.25], [-6.41, 1.45, 11.8], [-4.81, 2.38, 12.71], [-6.41, 3.3, 13.64], [-4.81, 0.92, 14.17], [-6.41, 0.0, 15.09], [-4.81, 3.83, 16.01], [-6.41, 1.45, 16.54], [-4.81, 2.38, 17.47], [-6.41, 3.3, 18.39], [-4.81, 0.92, 18.92], [-6.41, 0.0, 19.84], [-4.81, 3.84, 20.79], [-6.39, 1.45, 21.32], [-4.81, 2.41, 22.28], [-6.44, 3.35, 23.17], [-4.82, 1.01, 23.78], [-6.43, 4.74, 24.69], [-4.82, 4.0, 25.64], [-3.21, 1.73, 6.91], [-1.6, 2.32, 7.94], [-3.2, 3.43, 8.8], [-1.6, 0.97, 9.46], [-3.21, 0.01, 10.34], [-1.6, 3.82, 11.25], [-3.2, 1.45, 11.8], [-1.6, 2.38, 12.71], [-3.2, 3.3, 13.64], [-1.6, 0.92, 14.17], [-3.2, 0.0, 15.09], [-1.6, 3.83, 16.01], [-3.2, 1.45, 16.54], [-1.6, 2.38, 17.47], [-3.2, 3.3, 18.39], [-1.6, 0.92, 18.92], [-3.2, 0.0, 19.84], [-1.61, 3.84, 20.76], [-3.23, 1.45, 21.32], [-1.63, 2.37, 22.18], [-3.18, 3.34, 23.17], [-1.61, 1.02, 23.72], [-3.19, 4.74, 24.68], [-1.44, 4.04, 25.62], [-0.0, 1.73, 6.91], [-8.01, 2.32, 7.94], [-9.61, 3.43, 8.8], [-8.01, 0.97, 9.46], [-0.0, 0.01, 10.34], [-8.01, 3.82, 11.25], [-9.61, 1.45, 11.8], [-8.01, 2.38, 12.71], [0.0, 3.3, 13.64], [-8.01, 0.92, 14.17], [0.0, 0.0, 15.09], [-8.01, 3.83, 16.01], [0.0, 1.45, 16.54], [-8.01, 2.38, 17.47], [0.0, 3.3, 18.39], [-8.01, 0.92, 18.92], [0.0, 0.0, 19.84], [-8.01, 3.83, 20.76], [-9.61, 1.41, 21.33], [-7.99, 2.37, 22.18], [-9.61, 3.29, 23.03], [-8.0, 1.05, 23.76], [-9.61, 4.7, 24.42], [-8.15, 4.03, 25.62], [-7.61, 4.32, 46.85], [-1.88, 4.32, 46.66], [-4.71, 4.31, 45.15], [-9.5, 1.94, 45.49], [-6.54, 1.94, 44.24], [-2.71, 1.94, 43.55], [-9.16, 4.31, 42.89], [-5.25, 4.32, 41.93], [-2.3, 4.31, 40.99], [-7.11, 1.94, 41.0], [-0.47, 1.94, 40.03], [-4.32, 1.94, 39.13], [-7.54, 4.3, 38.59], [-1.77, 4.31, 37.69], [-4.74, 4.3, 36.72], [-9.55, 1.92, 36.73], [-6.58, 1.93, 35.76], [-2.73, 1.92, 34.85], [-9.12, 4.32, 34.32], [-5.27, 4.31, 33.41], [-2.3, 4.31, 32.44], [-7.11, 1.94, 32.45], [-0.45, 1.97, 31.51], [-4.29, 1.86, 30.69], [-7.5, 4.19, 29.99], [-1.67, 4.55, 29.2], [-4.73, 4.1, 28.3], [-9.59, 2.63, 27.6], [-6.6, 1.64, 26.99], [-3.03, 1.74, 26.74]], "relaxed_positions_A": [[-6.41, 1.73, 6.91], [-4.81, 2.32, 7.94], [-6.41, 3.43, 8.8], [-4.81, 0.97, 9.46], [-6.41, 0.01, 10.34], [-4.81, 3.82, 11.25], [-6.41, 1.45, 11.8], [-4.81, 2.38, 12.71], [-6.41, 3.3, 13.64], [-4.81, 0.92, 14.17], [-6.41, 0.0, 15.09], [-4.81, 3.83, 16.01], [-6.41, 1.45, 16.54], [-4.81, 2.38, 17.47], [-6.41, 3.3, 18.39], [-4.81, 0.92, 18.92], [-6.41, 0.0, 19.84], [-4.81, 3.83, 20.77], [-6.39, 1.45, 21.3], [-4.81, 2.4, 22.28], [-6.44, 3.35, 23.15], [-4.82, 1.0, 23.75], [-6.44, 4.73, 24.69], [-4.82, 3.98, 25.61], [-3.21, 1.73, 6.91], [-1.6, 2.32, 7.94], [-3.2, 3.43, 8.8], [-1.6, 0.97, 9.46], [-3.21, 0.01, 10.34], [-1.6, 3.82, 11.25], [-3.2, 1.45, 11.8], [-1.6, 2.38, 12.71], [-3.2, 3.3, 13.64], [-1.6, 0.92, 14.17], [-3.2, 0.0, 15.09], [-1.6, 3.83, 16.01], [-3.2, 1.45, 16.54], [-1.6, 2.38, 17.47], [-3.2, 3.3, 18.39], [-1.6, 0.92, 18.92], [-3.2, 0.0, 19.84], [-1.61, 3.82, 20.74], [-3.23, 1.46, 21.3], [-1.63, 2.37, 22.18], [-3.18, 3.35, 23.15], [-1.6, 1.02, 23.7], [-3.18, 4.73, 24.68], [-1.45, 4.0, 25.58], [-0.0, 1.73, 6.91], [-8.01, 2.32, 7.94], [-9.61, 3.43, 8.8], [-8.01, 0.97, 9.46], [-0.0, 0.01, 10.34], [-8.01, 3.82, 11.25], [-9.61, 1.45, 11.8], [-8.01, 2.38, 12.71], [0.0, 3.3, 13.64], [-8.01, 0.92, 14.17], [0.0, 0.0, 15.09], [-8.01, 3.83, 16.01], [0.0, 1.45, 16.54], [-8.01, 2.38, 17.47], [0.0, 3.3, 18.39], [-8.01, 0.92, 18.92], [0.0, 0.0, 19.84], [-8.01, 3.82, 20.74], [-9.61, 1.42, 21.3], [-7.99, 2.37, 22.18], [-9.61, 3.31, 23.01], [-8.01, 1.04, 23.73], [-9.61, 4.69, 24.43], [-8.15, 4.0, 25.6], [-7.58, 4.33, 46.81], [-1.86, 4.32, 46.62], [-4.68, 4.32, 45.11], [-9.47, 1.95, 45.44], [-6.51, 1.94, 44.2], [-2.69, 1.94, 43.51], [-9.14, 4.32, 42.85], [-5.22, 4.32, 41.89], [-2.28, 4.32, 40.95], [-7.09, 1.95, 40.96], [-0.44, 1.94, 39.99], [-4.29, 1.95, 39.09], [-7.51, 4.31, 38.55], [-1.75, 4.31, 37.65], [-4.72, 4.31, 36.68], [-9.53, 1.93, 36.69], [-6.56, 1.94, 35.72], [-2.7, 1.93, 34.81], [-9.1, 4.32, 34.28], [-5.25, 4.32, 33.37], [-2.28, 4.32, 32.4], [-7.09, 1.95, 32.41], [-0.42, 1.98, 31.41], [-4.28, 1.86, 30.6], [-7.52, 4.21, 29.9], [-1.66, 4.55, 29.12], [-4.73, 4.11, 28.29], [-9.59, 2.52, 27.66], [-6.59, 1.64, 26.91], [-3.04, 1.74, 26.69]], "largest_force_eV_per_A": 0.063}, "run_times": ["structure search with the learned potential PET-MAD and D3 (102 atoms): 235 s on 16 vCPUs (Intel Xeon).", "r²SCAN+rVV10 potentials and edges of a bulk crystal in our DFT code, 2 runs (6 to 12 atoms): 6 s each on 16 vCPUs (AMD EPYC, Intel Xeon).", "HSE06 band edges of a bulk crystal in our DFT code, 2 runs (6 to 12 atoms): 5 to 11 s each on 16 vCPUs (AMD EPYC, Intel Xeon).", "r²SCAN+rVV10 relaxation of a slab in our DFT code, 5 runs (30 to 102 atoms): 28 to 285 s each on 16 vCPUs (AMD EPYC).", "r²SCAN+rVV10 single point of a slab in our DFT code, 5 runs (30 to 102 atoms): 20 to 111 s each on 16 vCPUs (AMD EPYC, Intel Xeon)."]}